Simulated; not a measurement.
{"material": "amorphous Si₇₉Mg₂₁ oxide", "family": "silicate, aluminate and oxynitride glasses", "design": {"Al": 0, "Mg": 21, "Sr": 0, "La": 0, "Y": 0, "Sc": 0, "Ta": 0, "Ti": 0, "nitrogen": 0}, "nominal_atomic_percent": {"Si": 28.32, "Mg": 7.53, "O": 64.16}, "method": "One small cell of this glass, which a learned potential quenched from the melt. r²SCAN in the DFT code relaxed the atoms without spin, in a cell whose volume the potential had set, and HSE06 was run on the result. A gap lies between a cell's highest filled and lowest empty levels at Γ, so tail and defect states count. The formation energy is from the elements' crystals and O₂ and N₂ molecules, with no correction. The quench is many orders of magnitude faster than any real melt's, and the glass has no hydrogen or pores, so a deposited film may be denser or lighter. This composition may crystallise or unmix when it is really melted.", "check_against_measurements": "None of these values has been checked against measurements.", "atoms_in_the_cell": {"Mg": 6, "O": 52, "Si": 23}, "shows_crystalline_order": false, "formation_energy_ev_per_atom": -2.907, "r2scan_gap_ev": 4.301, "hse06_gap_ev": 5.397, "relaxation": {"converged": true, "steps": 6, "energy_change_ev": -0.088, "largest_force_left_ev_per_angstrom": 0.026}, "structure_from_the_learned_potential": {"cubic_cell_side_angstrom": 10.51, "positions_angstrom": {"Mg": [[9.233, 9.451, 1.615], [9.642, 4.275, 3.518], [9.378, 1.513, 3.996], [6.158, 8.805, 0.969], [2.369, 5.271, 2.385], [3.852, 6.807, 0.407]], "O": [[7.084, 2.142, 6.803], [9.442, 6.83, 0.293], [7.723, 6.005, 8.988], [0.599, 0.015, 9.588], [8.137, 9.957, 0.104], [0.346, 2.866, 3.937], [2.127, 2.018, 5.748], [9.901, 7.143, 8.021], [2.263, 8.575, 8.829], [5.609, 4.589, 9.785], [4.771, 7.718, 2.01], [0.884, 2.594, 9.025], [1.301, 1.716, 0.954], [4.372, 2.368, 0.209], [2.113, 7.017, 1.344], [3.91, 5.96, 3.783], [3.448, 4.844, 0.715], [3.471, 10.161, 5.571], [2.184, 1.164, 3.311], [0.772, 5.607, 3.628], [4.534, 1.753, 6.661], [1.747, 9.708, 1.564], [9.178, 0.919, 5.75], [6.12, 1.451, 4.486], [8.59, 0.807, 8.349], [2.909, 3.693, 3.856], [8.976, 6.135, 3.003], [1.745, 7.264, 6.602], [4.26, 8.186, 7.107], [8.097, 3.084, 3.691], [6.81, 1.718, 10.164], [5.572, 3.978, 4.276], [3.218, 6.136, 8.377], [2.683, 8.233, 3.582], [10.176, 0.367, 2.602], [5.09, 8.228, 4.646], [0.384, 9.355, 7.156], [5.988, 10.113, 6.334], [10.014, 7.401, 5.306], [10.115, 4.852, 9.2], [1.382, 4.454, 7.281], [5.38, 0.03, 1.124], [9.388, 1.79, 0.053], [3.786, 4.723, 6.187], [5.642, 7.245, 10.13], [7.811, 8.147, 1.942], [0.157, 8.121, 2.798], [7.233, 5.653, 1.046], [9.512, 3.123, 7.259], [2.439, 0.468, 7.817], [6.091, 2.472, 2.097], [3.468, 3.655, 8.706]], "Si": [[0.194, 7.78, 6.753], [6.501, 2.781, 3.609], [8.665, 1.718, 7.007], [0.417, 1.55, 10.132], [1.213, 0.624, 2.145], [2.961, 4.689, 7.603], [8.349, 6.701, 1.553], [4.187, 3.857, 10.164], [4.73, 9.169, 5.906], [4.187, 7.581, 3.476], [10.3, 6.859, 3.79], [3.124, 0.979, 6.465], [4.107, 4.559, 4.617], [1.38, 9.882, 8.345], [5.973, 1.232, 6.092], [6.506, 5.886, 10.072], [8.166, 0.881, 9.913], [2.902, 7.571, 7.709], [5.647, 1.551, 0.809], [9.306, 6.245, 9.245], [0.194, 3.756, 8.154], [1.74, 8.266, 2.257], [1.858, 2.456, 4.23]]}}, "structure_relaxed_by_dft": {"cubic_cell_side_angstrom": 10.51, "positions_angstrom": {"Mg": [[9.217, 9.473, 1.594], [9.628, 4.28, 3.57], [9.388, 1.499, 4.007], [6.188, 8.847, 0.946], [2.373, 5.252, 2.364], [3.887, 6.812, 0.452]], "O": [[7.07, 2.128, 6.852], [9.437, 6.829, 0.282], [7.72, 6.013, 8.983], [0.588, 10.509, 9.585], [8.086, 9.955, 0.112], [0.35, 2.864, 3.905], [2.108, 2.014, 5.724], [9.902, 7.112, 7.999], [2.264, 8.582, 8.792], [5.62, 4.579, 9.786], [4.79, 7.716, 2.022], [0.846, 2.579, 9.024], [1.326, 1.704, 0.935], [4.364, 2.365, 0.23], [2.128, 7.015, 1.354], [3.909, 5.967, 3.793], [3.456, 4.843, 0.711], [3.469, 10.159, 5.576], [2.211, 1.169, 3.29], [0.779, 5.606, 3.629], [4.515, 1.764, 6.64], [1.78, 9.702, 1.559], [9.174, 0.936, 5.762], [6.141, 1.456, 4.502], [8.633, 0.837, 8.379], [2.912, 3.695, 3.828], [8.992, 6.133, 2.997], [1.737, 7.268, 6.579], [4.262, 8.173, 7.084], [8.102, 3.074, 3.712], [6.801, 1.721, 10.174], [5.568, 3.979, 4.282], [3.203, 6.143, 8.361], [2.696, 8.229, 3.595], [10.199, 0.365, 2.593], [5.112, 8.249, 4.639], [0.363, 9.343, 7.152], [5.971, 10.127, 6.346], [10.011, 7.393, 5.291], [10.102, 4.838, 9.205], [1.371, 4.439, 7.293], [5.378, 0.046, 1.185], [9.388, 1.743, 0.116], [3.761, 4.701, 6.182], [5.639, 7.238, 10.138], [7.826, 8.151, 1.946], [0.175, 8.123, 2.794], [7.242, 5.654, 1.037], [9.498, 3.138, 7.24], [2.397, 0.495, 7.796], [6.105, 2.49, 2.102], [3.458, 3.662, 8.717]], "Si": [[0.188, 7.773, 6.742], [6.505, 2.78, 3.618], [8.652, 1.721, 7.019], [0.398, 1.532, 10.137], [1.235, 0.616, 2.131], [2.951, 4.691, 7.607], [8.344, 6.705, 1.552], [4.202, 3.853, 10.17], [4.733, 9.178, 5.902], [4.205, 7.588, 3.481], [10.314, 6.867, 3.774], [3.114, 0.981, 6.444], [4.107, 4.56, 4.611], [1.367, 9.884, 8.328], [5.967, 1.246, 6.103], [6.506, 5.887, 10.068], [8.153, 0.885, 9.931], [2.899, 7.574, 7.68], [5.645, 1.55, 0.826], [9.299, 6.236, 9.238], [0.168, 3.747, 8.153], [1.761, 8.263, 2.27], [1.865, 2.461, 4.2]]}}, "run_times": ["a learned potential's quench at 7 K/ps in LAMMPS, 4 melts to a run, 4 runs (399 atoms): 4,637 to 5,156 s each on 4 vCPUs (AMD EPYC).", "a learned potential's quench of 6 small cells in LAMMPS (81 atoms): 271 s on 4 vCPUs (AMD EPYC).", "r²SCAN relaxation, 6 runs (78 to 81 atoms): 20 to 71 s each on 16 vCPUs (AMD EPYC, Intel Xeon).", "r²SCAN single point, 6 runs (78 to 81 atoms): 6 to 17 s each on 16 vCPUs (AMD EPYC, Intel Xeon).", "HSE06 single point, 6 runs (78 to 81 atoms): 14 to 53 s each on 16 vCPUs (AMD EPYC, Intel Xeon)."]}